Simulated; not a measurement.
{"film": "amorphous In–Ga–Zn oxide (In:Ga:Zn = 1:3:6)", "defect": "one added Cl", "series": "Added Cl atoms in amorphous In–Ga–Zn oxide (In:Ga:Zn = 1:3:6), from site to site", "method": "Plane-wave PAW DFT in our DFT code, at the one k-point (¼, ¼, ¼) and at the film's own fixed lattice. r²SCAN found the structures, with the middle of a smooth cutoff at 330 eV in the searches and then at 540 eV. HSE06, DD-PBE0 and HISS are single points at those structures, at 510 eV. DD-PBE0 has 1/ε∞ = 0.288 of exact exchange, by the film's calculated ε∞, and HISS is a double range-separated hybrid. An even number of electrons was relaxed without spin, and then tested for a lower magnetic state in r²SCAN, but not in the hybrids. \"HSE06, relaxed\" is no single point, but has each structure converged again in HSE06. At each charge DFT relaxed starting structures about the site. Where a first round of those gave a form of the wanted sort, with an even number of electrons, a learned potential proposed more. The lowest form of that sort was taken, which needn't be the lowest in the cell. Where hops were searched, it then settled, step by step, into any lower minimum that it reaches with its charge kept, either over less than 0.2 eV or, if that minimum is no hop away, by a way no higher than its lowest hop. The film wasn't annealed about it. Only the ion Cl⁻ was searched, between the film's atoms or in the place of an O that it pushes out. The first starts lay within about 3.5 Å of the chosen O, and were followed wherever they relaxed to. A hop moves the defect by over 1.5 Å, or changes which anions are bonded to each other. It keeps its charge all the way, and in r²SCAN has a barrier back of at least 0.15 eV. Ways on which the charge leaves for a band weren't aimed at, and don't count. A move of under 2.5 Å counts only if the ion both loses a metal and gains one. Changing places with an O was hardly searched. A hop may only cross the void that it's in, and leaving that can take several times as much, so the lowest doesn't show how mobile it is. A hop's barrier is r²SCAN's highest saddle over the start, with no zero-point energy or correction for images. Where it has several, those within 0.1 eV of that one were tested too, and some lower ones, as where its prefactor is large. Its rate adds the waiting time over any of them that lengthens the wait by a quarter or more in some method. An untested one may still be the slowest. A rate is along that one way, and counts no time in any minimum but the start. A hop's end may fall further. A single hop may be undone, so these aren't the activation energies of diffusion. Climbing-image nudged elastic bands (NEBs) ran towards the likeliest neighbouring minima. A saddle was sought at each hump, and any that converged was relaxed down both sides, until saddles, or NEBs with no hump, joined the two ends, or a few rounds had run. The lowest hops found are given, with each sort of end in turn. Rates are from harmonic transition-state theory with quantum modes and no thermal expansion, times Skodje and Truhlar's tunnelling factor for a parabolic barrier. A prefactor is one saddle's rate divided by exp(−barrier/kT), so it includes the zero-point energy, which the barrier leaves out. Every method's rate has r²SCAN's prefactor, in which any other mode within 15 cm⁻¹ of zero counts as 15. The modes are the whole cell's, at the lower cutoff. Structures and charges are r²SCAN's. A way that was still unjoined after a few rounds of NEBs was dropped, unless those put it under every joined hop, in which case more were run. In, Ga and Zn count as bonded to O, F or N within 2.65, 2.35 and 2.5 Å, and to Cl within 0.35 more. Two anions are bonded within 2.1 Å, or 2.3 with Cl. A metal's count of O leaves out an added O₂. Its bond to O is broken or made if it passes that length by 0.15 Å on both sides.", "film's_making": "The film is modelled by 8 cubic, periodic and stoichiometric cells of 154 atoms, with no surface and no hydrogen of their own. A learned potential cooled each from a melt, at 10 K/ps from 1,900 to 700 K, at no pressure. r²SCAN relaxed the cells to zero pressure, though a cube keeps a shear stress of about 1 GPa, and aged them: it put a vacancy (neutral, and +2) or a proton at each O, or a hydride beside each metal atom, relaxed, undid that and relaxed again, and kept any form that was over 0.04 eV lower with no O–O or metal–metal bond. A wider search can still find lower ones. A sputtered or ALD film isn't made so, and its structure may differ.", "known_errors": "At 14 sites of seven such defects in two compositions, r²SCAN's search was repeated with about twice the starts and paths. Two, of F and Cl in an O's place, found lower starts and hadn't ended. Of the others' 14 lowest barriers, eight stayed within 0.05 eV, and six fell, by 3 to 23%, so a lower hop is often missed. Converged again in cells four times as large, in r²SCAN at the lower cutoff, 13 barriers moved by 0.06 eV (root mean square; 4% of their mean), and one of them by about 20%. Another, which moves 26 atoms, didn't converge there. At the same structures, 94 r²SCAN barriers, none of them O₂'s, differed in VASP by 0.05 eV (root mean square; 4% of their mean), and the oxide ion's by 9%. Against the RPA at the same structures, 131 barriers of F, Cl, N₂ and the oxide ion differed by 8% in r²SCAN, 4% in HSE06, 5% in DD-PBE0 and 14% in HISS (root mean squares, over their mean of 1.3 eV). These defects' prefactors weren't tested, and nor was the harmonic approximation.", "lab_check": "We know of no measured barrier or rate that is surely this defect's, so these values are unchecked.", "cell": {"atoms": "In7 Ga21 Zn42 O84", "side_Å": 12.48, "film's_density_g/cm³": 5.44}, "site": "cell 8, site 103, an O that was chosen at random, apart from its cell's others", "charges": [{"charge": "−1", "start": {"it_is": "a chloride ion", "its_anions": [{"atom": "Cl", "its_metals_(and_how_many_O_each_has)": "Zn at 2.43 Å (4 O), Ga at 2.51 Å (5 O), Zn at 2.79 Å (4 O)", "Bader_charge_e": -0.7}]}, "search": "21 relaxations at neighbouring places, 29 NEBs and 28 saddles, some of which may be the same", "hops": [{"hop": "Cl moves to another place", "its_move_Å": 2.22, "its_metals": {"kept": "none", "lost": "GaZn2", "gained": "Zn2"}, "saddles_on_the_way": 3, "at_the_highest": "a rearrangement on the way", "film's_change": {"furthest_move": "Cl by 2.22 Å", "move_over_0.5_Å": "1 Cl and 6 O", "bonds_broken": "2 Zn–O", "bonds_made": "1 In–O and 4 Zn–O"}, "saddle": {"its_unstable_mode_moves_most": "O", "its_anions": [{"atom": "Cl", "its_metals_(and_how_many_O_each_has)": "Zn at 2.32 Å (3 O), Zn at 2.45 Å (3 O), Zn at 2.64 Å (4 O)", "Bader_charge_e": -0.67}], "moving_O's_metals": "Ga at 1.87 Å (5 O), Zn at 1.88 Å (3 O), Zn at 1.94 Å (4 O)", "atoms_within_3.5_Å_of_the_moving_O_xyz": "O 0.00 0.00 0.00; Ga -1.32 1.32 -0.10; Zn 0.28 -0.38 1.81; Zn 0.55 0.24 -1.84; O -0.01 2.10 -1.43; O -2.36 0.06 1.03; Cl 2.52 -0.82 0.91; In -1.94 -1.93 0.62; O -1.13 -0.43 -2.56; Zn 2.47 1.42 0.33; O -0.08 -2.33 1.90; O -1.34 2.78 1.06; O -2.83 1.53 -1.30; O -0.24 0.22 3.46; O -1.32 -3.06 -1.04", "imaginary_wavenumber_cm⁻¹": 113}, "end": {"it_is": "a chloride ion", "its_anions": [{"atom": "Cl", "its_metals_(and_how_many_O_each_has)": "Zn at 2.28 Å (3 O), Zn at 2.34 Å (3 O)", "Bader_charge_e": -0.66}]}, "end_over_the_start_eV": {"r²SCAN": 1.45, "HSE06": 1.47, "DD-PBE0": 1.48, "HISS": 1.58, "HSE06, relaxed": 1.47}, "barrier_eV": {"r²SCAN": 1.62, "HSE06": 1.62, "DD-PBE0": 1.64, "HISS": 1.75, "HSE06, relaxed": 1.61}, "barrier's_range_across_methods": {"eV": 0.14, "percent_of_their_mean": 9}, "zero-point_change_eV": -0.04, "rates": {"100 °C": {"prefactor_THz": 200.0, "log10_of_the_rate_per_second": {"r²SCAN": -7.6, "HSE06": -7.5, "DD-PBE0": -7.8, "HISS": -9.4, "HSE06, relaxed": -7.5}, "range_in_decades": 1.9}, "250 °C": {"prefactor_THz": 180.0, "log10_of_the_rate_per_second": {"r²SCAN": -1.3, "HSE06": -1.3, "DD-PBE0": -1.5, "HISS": -2.6, "HSE06, relaxed": -1.3}, "range_in_decades": 1.4}, "400 °C": {"prefactor_THz": 180.0, "log10_of_the_rate_per_second": {"r²SCAN": 2.1, "HSE06": 2.2, "DD-PBE0": 2.0, "HISS": 1.1, "HSE06, relaxed": 2.2}, "range_in_decades": 1.1}}}, {"hop": "Cl moves to another place", "its_move_Å": 5.17, "its_metals": {"kept": "none", "lost": "GaZn2", "gained": "Zn4"}, "saddles_on_the_way": 2, "film's_change": {"furthest_move": "Cl by 5.17 Å", "move_over_0.5_Å": "1 Cl and 3 O", "bonds_broken": "1 Zn–O", "bonds_made": "1 Zn–O"}, "saddle": {"its_unstable_mode_moves_most": "Cl", "its_anions": [{"atom": "Cl", "its_metals_(and_how_many_O_each_has)": "Zn at 2.37 Å (4 O), Zn at 2.47 Å (4 O), Zn at 2.79 Å (4 O), In at 2.88 Å (5 O)", "Bader_charge_e": -0.71}], "atoms_within_3.5_Å_of_the_moving_Cl_xyz": "Cl 0.00 0.00 0.00; Zn -2.21 0.39 -0.76; Zn -0.36 -2.36 -0.64; O 2.19 0.59 1.33; Ga 1.99 1.92 0.03; Zn -0.97 2.28 1.29; O -2.21 -1.62 -0.73; O 0.39 2.83 -0.20; In 2.27 -1.55 0.85; O 0.40 -2.58 1.31; Zn 0.29 2.00 -2.18; O 1.66 -2.26 -1.03; O -1.40 1.11 -2.43; O -2.55 1.48 0.72; O 2.23 1.69 -1.74; Zn -0.38 -1.79 2.79; Ga 1.44 0.89 3.06", "imaginary_wavenumber_cm⁻¹": 86}, "end": {"it_is": "a chloride ion", "its_anions": [{"atom": "Cl", "its_metals_(and_how_many_O_each_has)": "Zn at 2.29 Å (3 O), Zn at 2.44 Å (5 O), Zn at 2.60 Å (4 O), Zn at 2.69 Å (4 O)", "Bader_charge_e": -0.69}]}, "end_over_the_start_eV": {"r²SCAN": 0.71, "HSE06": 0.68, "DD-PBE0": 0.66, "HISS": 0.65, "HSE06, relaxed": 0.68}, "barrier_eV": {"r²SCAN": 1.81, "HSE06": 1.83, "DD-PBE0": 1.85, "HISS": 2.0, "HSE06, relaxed": 1.83}, "barrier's_range_across_methods": {"eV": 0.18, "percent_of_their_mean": 10}, "zero-point_change_eV": -0.03, "rates": {"100 °C": {"prefactor_THz": 6.7, "log10_of_the_rate_per_second": {"r²SCAN": -11.6, "HSE06": -11.9, "DD-PBE0": -12.1, "HISS": -14.1, "HSE06, relaxed": -11.9}, "range_in_decades": 2.5}, "250 °C": {"prefactor_THz": 6.0, "log10_of_the_rate_per_second": {"r²SCAN": -4.7, "HSE06": -4.8, "DD-PBE0": -5.0, "HISS": -6.5, "HSE06, relaxed": -4.8}, "range_in_decades": 1.8}, "400 °C": {"prefactor_THz": 5.7, "log10_of_the_rate_per_second": {"r²SCAN": -0.8, "HSE06": -0.9, "DD-PBE0": -1.1, "HISS": -2.2, "HSE06, relaxed": -0.9}, "range_in_decades": 1.4}}}], "barriers_of_the_other_hops_that_were_found,_in_r²SCAN_at_the_lower_cutoff_eV": [2.02, 2.25, 2.86]}], "note_on_the_runs": "A run of rough relaxations has up to four, with the time of all and the steps of the longest.", "run_times": ["rough r²SCAN relaxations of a search, in our DFT code, 6 runs (155 atoms): 264 to 895 s each on 4 vCPUs (AMD EPYC, Intel Xeon).", "rough r²SCAN bands, with their saddles and descents, in our DFT code, 29 runs (155 atoms): 218 to 7,218 s each on 4 vCPUs (AMD EPYC, Intel Xeon).", "r²SCAN saddle search and single point, in our DFT code, 2 runs (155 atoms): 229 to 239 s each on 8 vCPUs (AMD EPYC).", "single points in HSE06, DD-PBE0, HISS, with the search for lower states, in our DFT code, 4 runs (155 atoms): 40 to 45 s each on one H100.", "HSE06 saddle search and single point, in our DFT code, 2 runs (155 atoms): 26 to 27 s each on one H100.", "r²SCAN relaxation and single point, in our DFT code, 2 runs (155 atoms): 151 to 191 s each on 8 vCPUs (AMD EPYC).", "HSE06 relaxation and single point, in our DFT code, 2 runs (155 atoms): 20 to 25 s each on one H100.", "the whole cell's rough r²SCAN force constants, by finite differences, in our DFT code, 3 runs (155 atoms): 153 to 161 s each on one H100."]}